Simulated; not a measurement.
{"material": "P2₁/c ZrO₂(11-1) on Fm-3m K₂PtCl₆(100)", "family": "junctions of semiconductors and insulators", "design": {"substrate": "K2PtCl6", "film": "ZrO2", "fit": 1}, "method": "One abrupt interface between two stoichiometric slabs in vacuum, at 0 K, with the film strained to the substrate. Indices are on the axes of each space group's standard setting. Each crystal was relaxed beforehand in r²SCAN+rVV10 in VASP. The learned potential PET-MAD ranked its faces and endings, and with D3 chose the arrangement, and but for magnetic metals and some other magnets set the film's thinning and inner displacements and each slab's far face, which DFT holds as they are. r²SCAN+rVV10 in our DFT code (PAW, 480 eV, dipole correction) relaxed up to 6 Å on each side of the interface, and the same atoms of each slab alone, for up to three pairs of endings. The values are those of the pair with the highest work of separation less the cost of its two cuts, which is the potential's less what the bare slabs gain in DFT. Band edges are those of the unstrained bulk crystals in HSE06, plus any spin–orbit shift from r²SCAN in VASP, lined up by the atoms' potentials in each slab's middle, and followed to the interface along any field there.", "check_against_measurements": {"summary": "The valence offsets were compared with published measurements on 103 pairs, whatever face was measured, and the conduction offsets on 40, many of them derived from measured gaps. They were 0.91 and 0.93 eV off (root mean square). Half of the valence offsets were within 0.38 eV, but 19 missed by over 1 eV, and the worst by 3.9 eV. Sorted afterwards, those with a face that is said to be made neutral by a partly filled plane, or with a warning of a field, did no better than predicting no change, and those with a gap of over 6 eV were about 1.2 eV off. The work and the dipole are unchecked. About a fifth of the library was added after this comparison: most of its magnets, ordered alloys and semimetals, every crystal of over 24 atoms, and those with Pr, Nd or a noble gas.", "properties": {"valence offset": {"bar": "missed, with a mean error in a change of 0.92 eV, against a bar of 0.35 and 1.76 for predicting no change", "least_change_taken_as_resolved": "0.95 eV"}, "conduction offset": {"bar": "missed, with a mean error in a change of 0.70 eV, against a bar of 0.35 and 1.42 for predicting no change", "least_change_taken_as_resolved": "0.95 eV"}}}, "known_limit": "Our DFT code often warns that a k-mesh, which is shifted off Γ, lacks the crystal's symmetry. For 107 bulk crystals with that warning, the HSE06 gaps were within 0.1 eV of VASP's. Its effect on the slabs is untested.", "warnings": ["Nothing tests how far the two crystals would react in time, or whether this interface could be grown. Other faces, endings or oxygen contents can give very different values."], "caution": "Some of these results are doubtful; see the notes after them.", "substrate": {"formula": "K2PtCl6", "space_group": "Fm-3m", "lattice_lengths_A": [9.662, 9.662, 9.662], "face": "(100)", "cells_in_the_ending": 1, "outer_planes_before_relaxing": "KCl, PtCl₄ at 2.4 Å (the cut goes through a plane of K₂Cl₂, and leaves it partly filled, with KCl)", "on_the_relaxed_bare_face": "each element's outermost atom lies at a depth of 0.0 Å for Cl, 0.5 Å for K and 2.3 Å for Pt", "hse06_gap_eV": 2.92, "r2scan_rvv10_gap_without_spin_orbit_coupling_eV": 1.95, "spin_orbit_coupling_included": true, "bare_ionisation_energy_eV": 6.54, "bare_electron_affinity_eV": 3.61}, "film": {"formula": "ZrO2", "space_group": "P2_1/c", "lattice_lengths_A": [5.141, 5.22, 5.318], "face": "(11-1)", "cells_in_the_ending": 1, "outer_planes_before_relaxing": "O, O₂ at 0.5 Å, Zr₂O at 1.0 Å, Zr₂O at 1.4 Å", "on_the_relaxed_bare_face": "each element's outermost atom lies at a depth of 0.0 Å for O and 0.9 Å for Zr", "note": "The lattice lengths are the unstrained crystal's, and the bare levels the strained film's.", "hse06_gap_eV": 5.2, "r2scan_rvv10_gap_without_spin_orbit_coupling_eV": 4.13, "spin_orbit_coupling_included": true, "bare_ionisation_energy_eV": 7.77, "bare_electron_affinity_eV": 2.57}, "fit": "2 cells of ZrO₂(11-1) on 2 of K₂PtCl₆(100), with [101] along [011], in 93.3 Å² and 216 atoms; the film is strained by +4.4% and +0.5% in the plane and −1.5% along its normal", "values": {"valence_offset_eV": 0.79, "conduction_offset_eV": 3.06, "work_of_separation_J_per_m2": 0.48, "shortest_distance_across_A": 2.51, "interface_dipole_eV": 2.02, "alignment": "staggered (type II), with the lower conduction edge in K₂PtCl₆ and the higher valence edge in ZrO₂"}, "standard_errors": {}, "definitions": {"valence_offset_eV": "The film's valence edge less the substrate's.", "conduction_offset_eV": "The film's conduction edge less the substrate's.", "work_of_separation_J_per_m2": "The energy to part the interface into two relaxed slabs, with the film still strained.", "shortest_distance_across_A": "The shortest distance between an atom of the substrate and one of the film.", "interface_dipole_eV": "How far joining raises the film's levels against the substrate's, from where a common vacuum level puts them."}, "search": ["the learned potential PET-MAD, with D3's dispersion, relaxed 32 placings, and has a work of separation of 0.59 J/m² for this one", "K₂PtCl₆ ends, before relaxing and in one cell of its face, in KCl, PtCl₄ at 2.4 Å (the cut goes through a plane of K₂Cl₂, and leaves it partly filled, with KCl)", "ZrO₂ ends, before relaxing and in one cell of its face, in O, O₂ at 0.5 Å, Zr₂O at 1.0 Å, Zr₂O at 1.4 Å"], "other_endings": [], "bonding": "shortest distance across 2.51 Å (O–K, the film's atom first); contacts within 1.17 times their covalent radii and 0.7 Å of both atoms' shortest: O–K 3.2 per nm² at 2.51–2.80 Å, Zr–Cl 4.3 per nm² at 2.81–3.13 Å", "structure": {"cell_A": [[6.832, 0.0, 0.0], [0.0, 13.664, 0.0], [0.0, 0.0, 51.84]], "symbols": "K Cl Pt Cl Cl Cl Cl Cl K K Cl Pt Cl Cl Cl Cl Cl K K Cl Pt Cl Cl Cl Cl Cl K K Cl Pt Cl Cl Cl Cl Cl K K Cl Pt Cl Cl Cl Cl Cl K K Cl Pt Cl Cl Cl Cl Cl K K Cl Pt Cl Cl Cl Cl Cl K K Cl Pt Cl Cl Cl Cl Cl K O O O Zr O Zr Zr O Zr O O O O O O Zr O Zr Zr O Zr O O O O O O Zr O Zr Zr O Zr O O O O O O Zr O Zr Zr O Zr O O O O O O Zr O Zr Zr O Zr O O O O O O Zr O Zr Zr O Zr O O O O O O Zr O Zr Zr O Zr O O O O O O Zr O Zr Zr O Zr O O O O O O Zr O Zr Zr O Zr O O O O O O Zr O Zr Zr O Zr O O O O O O Zr O Zr Zr O Zr O O O O O O Zr O Zr Zr O Zr O O O", "substrate_atoms": 72, "positions_from_the_learned_potential_A": [[3.36, 13.66, 7.04], [3.39, 3.41, 6.58], [3.42, 3.41, 8.93], [1.75, 5.04, 8.98], [5.08, 1.77, 8.94], [1.77, 1.76, 8.99], [5.06, 5.06, 8.95], [3.44, 3.41, 11.26], [0.0, 3.41, 11.36], [3.42, 13.66, 11.44], [6.83, 13.66, 11.49], [0.0, 0.0, 13.82], [5.19, 1.65, 13.82], [1.65, 5.19, 13.82], [5.19, 5.19, 13.82], [1.65, 1.65, 13.82], [0.0, 0.0, 16.15], [3.42, 13.66, 16.24], [-0.0, 3.42, 16.24], [3.42, 3.42, 16.32], [3.42, 3.42, 18.65], [1.77, 5.06, 18.65], [5.06, 1.77, 18.65], [1.77, 1.77, 18.65], [5.06, 5.06, 18.65], [3.43, 3.38, 21.0], [6.8, 3.67, 20.89], [3.39, 6.87, 21.09], [1.61, 12.03, 22.83], [0.25, 13.18, 24.32], [0.51, 1.37, 22.92], [1.85, 5.28, 23.33], [5.39, 4.93, 23.6], [2.22, 0.22, 25.45], [0.27, 6.68, 25.85], [0.6, 3.29, 25.27], [3.36, 6.83, 7.04], [3.39, 10.24, 6.58], [3.42, 10.24, 8.93], [1.75, 11.88, 8.98], [5.08, 8.6, 8.94], [1.77, 8.6, 8.99], [5.06, 11.9, 8.95], [3.44, 10.25, 11.26], [0.0, 10.24, 11.36], [3.42, 6.83, 11.44], [6.83, 6.83, 11.49], [-0.0, 6.83, 13.82], [5.19, 8.48, 13.82], [1.65, 12.02, 13.82], [5.19, 12.02, 13.82], [1.65, 8.48, 13.82], [-0.0, 6.83, 16.15], [3.42, 6.83, 16.24], [-0.0, 10.25, 16.24], [3.42, 10.25, 16.32], [3.42, 10.25, 18.65], [1.77, 11.89, 18.65], [5.06, 8.6, 18.65], [1.77, 8.6, 18.65], [5.06, 11.89, 18.65], [3.46, 10.22, 21.0], [6.73, 10.06, 21.02], [3.35, 0.09, 20.82], [6.69, 6.81, 21.19], [0.04, 6.75, 23.53], [5.04, 8.2, 23.65], [6.7, 11.18, 25.52], [5.24, 12.52, 23.05], [1.5, 8.56, 23.38], [5.67, 0.67, 25.82], [3.5, 10.57, 24.92], [1.61, 4.98, 45.26], [5.38, 5.91, 44.76], [3.38, 2.41, 44.7], [3.35, 4.99, 44.36], [3.16, 7.09, 44.32], [1.79, 1.08, 44.11], [5.22, 1.82, 43.84], [0.34, 2.73, 44.11], [0.17, 4.85, 43.83], [0.4, 7.1, 43.3], [5.01, 3.85, 43.2], [2.16, 4.76, 42.79], [1.55, 0.8, 42.16], [5.51, 1.58, 41.75], [6.76, 5.07, 41.6], [3.54, 0.6, 41.25], [3.28, 2.7, 41.1], [5.24, 3.69, 41.03], [1.94, 4.31, 40.82], [3.9, 5.29, 40.72], [0.21, 0.53, 40.57], [0.44, 2.86, 40.24], [1.66, 6.4, 40.12], [2.19, 0.42, 39.71], [5.05, 3.25, 39.02], [2.17, 4.1, 38.61], [6.81, 0.78, 38.47], [0.2, 3.14, 38.15], [6.77, 5.22, 37.99], [1.89, 6.16, 37.89], [5.44, 6.85, 37.72], [3.97, 0.95, 37.63], [3.71, 3.04, 37.46], [3.94, 5.4, 37.14], [1.74, 2.08, 37.0], [5.69, 2.93, 36.59], [1.72, 5.76, 35.9], [5.67, 6.61, 35.49], [3.48, 3.3, 35.36], [3.71, 5.65, 35.03], [0.03, 0.91, 34.87], [1.98, 1.85, 34.77], [5.52, 2.53, 34.6], [0.64, 3.47, 34.51], [0.38, 5.56, 34.35], [4.02, 1.08, 34.02], [5.25, 4.59, 33.88], [2.37, 5.44, 33.47], [1.81, 1.44, 32.78], [5.74, 2.27, 32.39], [0.14, 5.82, 32.26], [3.78, 1.33, 31.9], [3.51, 3.4, 31.8], [5.47, 4.37, 31.68], [2.18, 5.0, 31.47], [4.13, 5.98, 31.42], [0.46, 1.24, 31.21], [0.65, 3.61, 30.93], [1.92, 7.11, 30.76], [2.43, 1.07, 30.33], [5.24, 3.93, 29.73], [2.4, 4.83, 29.34], [0.2, 1.6, 29.15], [0.42, 3.84, 28.75], [0.23, 5.96, 28.58], [2.16, 6.89, 28.66], [2.23, 0.78, 28.32], [4.23, 1.66, 28.24], [4.06, 3.77, 28.14], [4.02, 6.23, 27.84], [2.02, 2.87, 27.68], [5.84, 3.76, 27.27], [5.02, 11.81, 45.26], [1.96, 12.74, 44.76], [6.8, 9.24, 44.7], [6.76, 11.82, 44.36], [6.57, 0.26, 44.32], [5.21, 7.91, 44.11], [1.8, 8.65, 43.84], [3.75, 9.56, 44.11], [3.58, 11.68, 43.83], [3.81, 0.27, 43.3], [1.59, 10.68, 43.2], [5.57, 11.59, 42.79], [4.97, 7.63, 42.16], [2.09, 8.41, 41.75], [3.34, 11.9, 41.6], [0.13, 7.43, 41.25], [6.7, 9.54, 41.1], [1.82, 10.53, 41.03], [5.35, 11.14, 40.82], [0.48, 12.12, 40.72], [3.63, 7.36, 40.57], [3.86, 9.69, 40.24], [5.07, 13.23, 40.12], [5.61, 7.25, 39.71], [1.63, 10.08, 39.02], [5.59, 10.93, 38.61], [3.39, 7.61, 38.47], [3.62, 9.97, 38.15], [3.36, 12.06, 37.99], [5.31, 13.0, 37.89], [2.02, 0.02, 37.72], [0.56, 7.79, 37.63], [0.29, 9.87, 37.46], [0.52, 12.23, 37.14], [5.16, 8.91, 37.0], [2.28, 9.76, 36.59], [5.14, 12.59, 35.9], [2.26, 13.44, 35.49], [0.06, 10.13, 35.36], [0.29, 12.49, 35.03], [3.44, 7.74, 34.87], [5.4, 8.68, 34.77], [2.11, 9.36, 34.6], [4.06, 10.3, 34.51], [3.8, 12.39, 34.35], [0.61, 7.92, 34.02], [1.83, 11.42, 33.88], [5.78, 12.28, 33.47], [5.22, 8.28, 32.78], [2.32, 9.11, 32.39], [3.56, 12.67, 32.25], [0.36, 8.17, 31.9], [0.1, 10.24, 31.77], [2.06, 11.21, 31.66], [5.59, 11.85, 31.46], [0.71, 12.82, 31.43], [3.87, 8.08, 31.24], [4.08, 10.44, 30.93], [5.33, 0.28, 30.71], [5.84, 7.89, 30.34], [1.86, 10.8, 29.7], [5.8, 11.66, 29.3], [3.6, 8.4, 29.19], [3.85, 10.67, 28.72], [3.69, 12.81, 28.4], [5.62, 0.04, 28.58], [5.63, 7.6, 28.35], [0.84, 8.47, 28.28], [0.64, 10.6, 28.09], [0.72, 12.99, 28.03], [5.44, 9.61, 27.76], [2.47, 10.52, 27.26]], "relaxed_positions_A": [[3.36, 13.66, 7.04], [3.39, 3.41, 6.58], [3.42, 3.41, 8.93], [1.75, 5.04, 8.98], [5.08, 1.77, 8.94], [1.77, 1.76, 8.99], [5.06, 5.06, 8.95], [3.44, 3.41, 11.26], [0.0, 3.41, 11.36], [3.42, 13.66, 11.44], [6.83, 13.66, 11.49], [0.0, 0.0, 13.82], [5.19, 1.65, 13.82], [1.65, 5.19, 13.82], [5.19, 5.19, 13.82], [1.65, 1.65, 13.82], [0.0, 0.0, 16.15], [3.42, 13.66, 16.24], [0.0, 3.42, 16.24], [3.42, 3.42, 16.32], [3.42, 3.42, 18.65], [1.77, 5.06, 18.65], [5.06, 1.77, 18.65], [1.77, 1.77, 18.65], [5.06, 5.06, 18.65], [3.43, 3.38, 20.98], [6.83, 3.7, 20.93], [3.44, 6.88, 21.18], [1.62, 11.99, 22.83], [0.22, 13.17, 24.28], [0.5, 1.36, 22.87], [1.8, 5.22, 23.28], [5.35, 4.98, 23.45], [2.16, 0.2, 25.42], [0.19, 6.58, 25.77], [0.56, 3.26, 25.31], [3.36, 6.83, 7.04], [3.39, 10.24, 6.58], [3.42, 10.24, 8.93], [1.75, 11.88, 8.98], [5.08, 8.6, 8.94], [1.77, 8.6, 8.99], [5.06, 11.9, 8.95], [3.44, 10.25, 11.26], [0.0, 10.24, 11.36], [3.42, 6.83, 11.44], [6.83, 6.83, 11.49], [0.0, 6.83, 13.82], [5.19, 8.48, 13.82], [1.65, 12.02, 13.82], [5.19, 12.02, 13.82], [1.65, 8.48, 13.82], [0.0, 6.83, 16.15], [3.42, 6.83, 16.24], [0.0, 10.25, 16.24], [3.42, 10.25, 16.32], [3.42, 10.25, 18.65], [1.77, 11.89, 18.65], [5.06, 8.6, 18.65], [1.77, 8.6, 18.65], [5.06, 11.89, 18.65], [3.45, 10.21, 20.97], [6.71, 10.04, 21.13], [3.3, 0.11, 20.92], [6.77, 6.85, 21.11], [0.04, 6.75, 23.47], [5.12, 8.27, 23.57], [6.67, 11.22, 25.51], [5.23, 12.48, 22.99], [1.57, 8.5, 23.42], [5.64, 0.66, 25.75], [3.51, 10.61, 25.0], [1.61, 4.98, 45.28], [5.38, 5.91, 44.77], [3.39, 2.41, 44.71], [3.35, 4.99, 44.38], [3.16, 7.09, 44.34], [1.8, 1.08, 44.13], [5.22, 1.82, 43.85], [0.34, 2.73, 44.13], [0.17, 4.85, 43.85], [0.4, 7.1, 43.32], [5.01, 3.85, 43.21], [2.16, 4.75, 42.81], [1.56, 0.8, 42.17], [5.51, 1.58, 41.76], [6.76, 5.06, 41.61], [3.55, 0.6, 41.27], [3.29, 2.7, 41.11], [5.24, 3.69, 41.04], [1.94, 4.31, 40.84], [3.9, 5.29, 40.73], [0.22, 0.53, 40.59], [0.44, 2.86, 40.26], [1.66, 6.4, 40.13], [2.2, 0.42, 39.73], [5.05, 3.25, 39.04], [2.18, 4.1, 38.63], [6.81, 0.78, 38.49], [0.21, 3.14, 38.16], [6.78, 5.22, 38.0], [1.9, 6.16, 37.9], [5.44, 6.85, 37.74], [3.98, 0.95, 37.64], [3.71, 3.04, 37.48], [3.94, 5.4, 37.15], [1.75, 2.08, 37.02], [5.7, 2.93, 36.61], [1.73, 5.76, 35.92], [5.68, 6.61, 35.51], [3.48, 3.29, 35.37], [3.71, 5.65, 35.04], [0.03, 0.91, 34.88], [1.99, 1.85, 34.78], [5.53, 2.53, 34.62], [0.65, 3.47, 34.52], [0.39, 5.56, 34.36], [4.03, 1.08, 34.03], [5.25, 4.59, 33.9], [2.37, 5.44, 33.49], [1.81, 1.44, 32.8], [5.74, 2.27, 32.39], [0.15, 5.83, 32.26], [3.79, 1.32, 31.93], [3.51, 3.4, 31.8], [5.47, 4.38, 31.7], [2.19, 5.0, 31.5], [4.14, 5.99, 31.42], [0.46, 1.26, 31.24], [0.65, 3.61, 30.95], [1.92, 7.12, 30.76], [2.44, 1.08, 30.34], [5.24, 3.93, 29.74], [2.39, 4.83, 29.34], [0.2, 1.61, 29.16], [0.42, 3.84, 28.76], [0.24, 5.97, 28.52], [2.18, 6.9, 28.68], [2.22, 0.78, 28.36], [4.23, 1.66, 28.21], [4.05, 3.78, 28.16], [4.02, 6.23, 27.85], [2.0, 2.86, 27.68], [5.83, 3.76, 27.28], [5.03, 11.81, 45.28], [1.97, 12.74, 44.77], [6.8, 9.24, 44.71], [6.77, 11.82, 44.38], [6.58, 0.26, 44.34], [5.21, 7.91, 44.13], [1.81, 8.65, 43.85], [3.76, 9.56, 44.13], [3.59, 11.68, 43.85], [3.82, 0.27, 43.32], [1.6, 10.68, 43.21], [5.58, 11.59, 42.81], [4.97, 7.63, 42.17], [2.1, 8.41, 41.76], [3.34, 11.9, 41.61], [0.13, 7.43, 41.27], [6.7, 9.54, 41.11], [1.83, 10.53, 41.04], [5.36, 11.14, 40.84], [0.48, 12.12, 40.73], [3.63, 7.36, 40.59], [3.86, 9.69, 40.26], [5.08, 13.23, 40.13], [5.61, 7.25, 39.73], [1.64, 10.08, 39.04], [5.59, 10.93, 38.63], [3.4, 7.61, 38.49], [3.62, 9.97, 38.16], [3.36, 12.06, 38.0], [5.31, 12.99, 37.9], [2.02, 0.02, 37.74], [0.56, 7.79, 37.64], [0.3, 9.87, 37.48], [0.52, 12.23, 37.15], [5.16, 8.91, 37.02], [2.28, 9.76, 36.61], [5.14, 12.59, 35.92], [2.26, 13.44, 35.51], [0.07, 10.13, 35.37], [0.29, 12.49, 35.04], [3.45, 7.74, 34.88], [5.4, 8.68, 34.78], [2.11, 9.36, 34.62], [4.06, 10.3, 34.52], [3.8, 12.39, 34.36], [0.61, 7.92, 34.03], [1.83, 11.42, 33.9], [5.79, 12.28, 33.49], [5.23, 8.27, 32.8], [2.33, 9.11, 32.4], [3.56, 12.67, 32.25], [0.37, 8.16, 31.93], [0.1, 10.24, 31.78], [2.06, 11.22, 31.69], [5.6, 11.84, 31.49], [0.72, 12.83, 31.43], [3.88, 8.1, 31.26], [4.08, 10.44, 30.95], [5.34, 0.29, 30.73], [5.86, 7.91, 30.35], [1.85, 10.8, 29.72], [5.79, 11.66, 29.32], [3.62, 8.42, 29.2], [3.85, 10.67, 28.75], [3.68, 12.82, 28.41], [5.61, 0.05, 28.62], [5.63, 7.62, 28.38], [0.84, 8.47, 28.25], [0.64, 10.61, 28.13], [0.7, 13.0, 28.02], [5.44, 9.63, 27.74], [2.46, 10.54, 27.28]], "largest_force_eV_per_A": 0.047}, "notes_on_the_results": {"warnings": ["K₂PtCl₆'s bare levels, and so the dipole, are those of its partly filled plane, and may be far from a real surface's. So may the line-up, where the crystals hardly bond.", "The joined cell has rearranged, moving an atom of K in K₂PtCl₆ by 3.5 Å, and another search could end elsewhere."]}, "run_times": ["structure search with the learned potential PET-MAD and D3 (216 atoms): 822 s on 16 vCPUs (AMD EPYC).", "r²SCAN+rVV10 potentials and edges of a bulk crystal in our DFT code, 2 runs (9 to 12 atoms): 6 to 11 s each on 16 vCPUs (AMD EPYC).", "HSE06 band edges of a bulk crystal in our DFT code, 2 runs (9 to 12 atoms): 7 to 14 s each on 16 vCPUs (AMD EPYC).", "r²SCAN+rVV10 relaxation of a slab in our DFT code, 3 runs (72 to 216 atoms): 84 to 1,379 s each on 16 vCPUs (Intel Xeon).", "r²SCAN+rVV10 single point of a slab in our DFT code, 3 runs (72 to 216 atoms): 40 to 467 s each on 16 vCPUs (AMD EPYC, Intel Xeon)."]}